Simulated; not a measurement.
{"material": "I-42d SiO₂(100) on Pm-3m ScF₃(110)", "family": "junctions of semiconductors and insulators", "design": {"substrate": "ScF3", "film": "SiO2 I-42d", "fit": 1}, "method": "One abrupt interface between two stoichiometric slabs in vacuum, at 0 K, with the film strained to the substrate. Indices are on the axes of each space group's standard setting. Each crystal was relaxed beforehand in r²SCAN+rVV10 in VASP. The learned potential PET-MAD ranked its faces and endings, and with D3 chose the arrangement, and but for magnetic metals and some other magnets set the film's thinning and inner displacements and each slab's far face, which DFT holds as they are. r²SCAN+rVV10 in our DFT code (PAW, 480 eV, dipole correction) relaxed up to 6 Å on each side of the interface, and the same atoms of each slab alone, for up to three pairs of endings. The values are those of the pair with the highest work of separation less the cost of its two cuts, which is the potential's less what the bare slabs gain in DFT. That pair's bare film is then compared, by its shape, with a table, made once beforehand, of the substrates that this library's calculations relaxed for the same cut of its face. Here the most like of them lies clearly above the lowest in a cell that tiles this one, of those with no more paired anions. So the film is also started from that lowest slab, strained to fit, and relaxed and run in the same way as the search's. It ends 0.71 J/m² lower, so the work of separation, the film's bare levels and the dipole are that film's. The field that carries the film's band edges to the interface in the joined cell is still fitted with the search's own film. Band edges are those of the unstrained bulk crystals in HSE06, plus any spin–orbit shift, lined up by the atoms' potentials in each slab's middle, and followed to the interface along any field there.", "check_against_measurements": {"summary": "The valence offsets were compared with published measurements on 103 pairs, whatever face was measured, and the conduction offsets on 40, many of them derived from measured gaps. They were 0.91 and 0.93 eV off (root mean square). Half of the valence offsets were within 0.38 eV, but 19 missed by over 1 eV, and the worst by 3.9 eV. Sorted afterwards, those with a face that is said to be made neutral by a partly filled plane, or with a warning of a field, did no better than predicting no change, and those with a gap of over 6 eV were about 1.2 eV off. The work and the dipole are unchecked. About a fifth of the library was added after this comparison: most of its magnets, ordered alloys and semimetals, every crystal of over 24 atoms, and those with Pr, Nd or a noble gas.", "properties": {"valence offset": {"bar": "missed, with a mean error in a change of 0.92 eV, against a bar of 0.35 and 1.76 for predicting no change", "least_change_taken_as_resolved": "0.95 eV"}, "conduction offset": {"bar": "missed, with a mean error in a change of 0.70 eV, against a bar of 0.35 and 1.42 for predicting no change", "least_change_taken_as_resolved": "0.95 eV"}}}, "known_limit": "Our DFT code often warns that a k-mesh, which is shifted off Γ, lacks the crystal's symmetry. For 107 bulk crystals with that warning, the HSE06 gaps were within 0.1 eV of VASP's. Its effect on the slabs is untested.", "warnings": ["Nothing tests how far the two crystals would react in time, or whether this interface could be grown. Other faces, endings or oxygen contents can give very different values."], "caution": "Some of these results are doubtful; see the notes after them.", "substrate": {"formula": "ScF3", "space_group": "Pm-3m", "lattice_lengths_A": [4.032, 4.032, 4.032], "face": "(110)", "cells_in_the_ending": 1, "outer_planes_before_relaxing": "F, ScF at 1.4 Å, F₂ at 2.9 Å (the cut goes through a plane of F₂, and leaves it partly filled, with F)", "on_the_relaxed_bare_face": "each element's outermost atom lies at a depth of 0.0 Å for F and 1.7 Å for Sc", "hse06_gap_eV": 8.79, "r2scan_rvv10_gap_without_spin_orbit_coupling_eV": 6.98, "spin_orbit_coupling_included": false, "bare_ionisation_energy_eV": 12.63, "bare_electron_affinity_eV": 3.84}, "film": {"formula": "SiO2", "space_group": "I-42d", "lattice_lengths_A": [4.886, 4.886, 7.298], "face": "(100)", "cells_in_the_ending": 1, "outer_planes_before_relaxing": "O, O at 0.7 Å, Si₂ at 1.2 Å, O at 1.7 Å (the cut goes through a plane of O₂, and leaves it partly filled, with O)", "on_the_relaxed_bare_face": "each element's outermost atom lies at a depth of 0.0 Å for O and 1.0 Å for Si", "note": "The lattice lengths are the unstrained crystal's, and the bare levels the strained film's.", "hse06_gap_eV": 7.83, "r2scan_rvv10_gap_without_spin_orbit_coupling_eV": 6.53, "spin_orbit_coupling_included": false, "bare_ionisation_energy_eV": 9.71, "bare_electron_affinity_eV": 1.89}, "fit": "2 cells of SiO₂(100) on 3 of ScF₃(110), with [001] along [1-11], in 69.0 Å² and 180 atoms; the film is strained by +1.1% and −4.3% in the plane and +1.3% along its normal", "values": {"valence_offset_eV": 1.6, "conduction_offset_eV": 0.63, "work_of_separation_J_per_m2": 1.43, "shortest_distance_across_A": 1.62, "interface_dipole_eV": -1.32, "alignment": "staggered (type II), with the lower conduction edge in ScF₃ and the higher valence edge in SiO₂"}, "standard_errors": {}, "definitions": {"valence_offset_eV": "The film's valence edge less the substrate's.", "conduction_offset_eV": "The film's conduction edge less the substrate's.", "work_of_separation_J_per_m2": "The energy to part the interface into two relaxed slabs, with the film still strained.", "shortest_distance_across_A": "The shortest distance between an atom of the substrate and one of the film.", "interface_dipole_eV": "How far joining raises the film's levels against the substrate's, from where a common vacuum level puts them."}, "search": ["the learned potential PET-MAD, with D3's dispersion, relaxed 32 placings, and has a work of separation of 2.09 J/m² for this one, against its own bare slabs", "ScF₃ ends, before relaxing and in one cell of its face, in F, ScF at 1.4 Å, F₂ at 2.9 Å (the cut goes through a plane of F₂, and leaves it partly filled, with F)", "SiO₂ ends, before relaxing and in one cell of its face, in O, O at 0.7 Å, Si₂ at 1.2 Å, O at 1.7 Å (the cut goes through a plane of O₂, and leaves it partly filled, with O)"], "other_endings": [], "bonding": "shortest distance across 1.62 Å (Si–F, the film's atom first); contacts within 1.17 times their covalent radii and 0.7 Å of both atoms' shortest: Si–F 2.9 per nm² at 1.62 Å, O–Sc 2.9 per nm² at 1.92–1.96 Å", "structure": {"cell_A": [[4.032, 5.701, 0.0], [-8.063, 5.701, 0.0], [0.0, 0.0, 53.76]], "symbols": "F Sc F F F Sc F F F Sc F F F Sc F F F Sc F F F Sc F F F Sc F F F Sc F F F Sc F F F Sc F F F Sc F F F Sc F F F Sc F F F Sc F F F Sc F F F Sc F F F Sc F F F Sc F F F Sc F F F Sc F F F Sc F F O O Si Si O O O O Si Si O O O O Si Si O O O O Si Si O O O O Si Si O O O O Si Si O O O O Si Si O O O O Si Si O O O O Si Si O O O O Si Si O O O O Si Si O O O O Si Si O O O O Si Si O O O O Si Si O O O O Si Si O O O O Si Si O O", "substrate_atoms": 84, "positions_from_the_learned_potential_A": [[-4.03, 6.42, 6.84], [-4.03, 5.71, 8.53], [-2.01, 5.47, 8.56], [-4.03, 9.79, 9.76], [-4.03, 7.08, 9.93], [-4.03, 8.56, 11.32], [-2.01, 8.55, 11.35], [-4.03, 7.13, 12.74], [-4.03, 9.98, 12.74], [-4.03, 5.7, 14.16], [-2.02, 5.7, 14.16], [-4.03, 9.98, 15.59], [-4.03, 7.13, 15.59], [-4.03, 8.55, 17.01], [-2.02, 8.55, 17.01], [-4.03, 7.13, 18.44], [-4.03, 9.98, 18.44], [-4.03, 5.7, 19.86], [-2.02, 5.7, 19.86], [-4.03, 9.98, 21.29], [-4.03, 7.13, 21.29], [-4.03, 8.54, 22.68], [-2.01, 8.53, 22.68], [-4.07, 7.18, 24.14], [-4.02, 9.95, 24.09], [-4.02, 5.82, 25.58], [-2.01, 5.72, 25.31], [-4.08, 6.85, 27.12], [-0.0, 0.72, 6.84], [0.01, 0.01, 8.53], [-6.04, 5.47, 8.56], [-0.0, 4.08, 9.76], [0.0, 1.38, 9.93], [0.0, 2.85, 11.32], [-6.04, 8.55, 11.35], [0.0, 1.43, 12.74], [0.0, 4.28, 12.74], [0.0, 0.0, 14.16], [-6.05, 5.7, 14.16], [0.0, 4.28, 15.59], [-0.0, 1.43, 15.59], [-0.0, 2.85, 17.01], [2.02, 2.85, 17.01], [-0.0, 1.43, 18.44], [-0.0, 4.28, 18.44], [0.0, 0.0, 19.86], [-6.05, 5.7, 19.86], [0.0, 4.28, 21.29], [-0.0, 1.43, 21.29], [0.01, 2.81, 22.73], [2.02, 2.87, 22.66], [0.04, 1.42, 24.16], [0.02, 4.09, 24.29], [-4.03, 11.28, 25.53], [-6.04, 5.65, 25.48], [0.54, 1.67, 27.16], [-0.0, 6.42, 6.84], [0.01, 5.71, 8.53], [2.02, 5.47, 8.56], [-4.03, 4.08, 9.76], [0.0, 7.08, 9.93], [-4.03, 2.85, 11.32], [-2.01, 2.85, 11.35], [0.0, 7.13, 12.74], [-4.03, 4.28, 12.74], [-0.0, 5.7, 14.16], [2.02, 5.7, 14.16], [-4.03, 4.28, 15.59], [-0.0, 7.13, 15.59], [-4.03, 2.85, 17.01], [-2.02, 2.85, 17.01], [-0.0, 7.13, 18.44], [-4.03, 4.28, 18.44], [-0.0, 5.7, 19.86], [2.02, 5.7, 19.86], [-4.03, 4.28, 21.29], [-0.0, 7.13, 21.29], [-4.03, 2.9, 22.72], [-2.01, 2.87, 22.7], [0.01, 7.23, 24.19], [-4.06, 4.24, 24.2], [-0.01, 5.71, 25.42], [2.02, 5.73, 25.35], [-3.33, 4.3, 27.19], [-3.36, 4.13, 46.92], [0.39, 4.06, 46.46], [0.81, 2.48, 46.0], [-0.17, 5.15, 45.5], [-1.63, 5.67, 45.48], [0.8, 5.93, 44.53], [0.03, 2.51, 44.52], [-3.79, 2.76, 43.9], [0.81, 7.08, 43.33], [-4.19, 4.24, 43.37], [-1.69, 1.45, 42.86], [-3.25, 4.53, 42.08], [-0.11, 6.61, 42.1], [0.34, 4.15, 41.41], [-3.19, 5.58, 40.85], [-0.16, 5.58, 40.85], [-1.68, 5.59, 40.29], [0.79, 5.98, 39.61], [-0.11, 2.34, 39.61], [-3.7, 2.73, 38.93], [0.84, 7.01, 38.38], [-0.16, 1.31, 38.38], [-1.68, 1.31, 37.82], [-3.24, 4.55, 37.14], [-0.11, 6.61, 37.14], [0.34, 4.15, 36.45], [-3.19, 5.58, 35.9], [-0.16, 5.58, 35.9], [-1.68, 5.59, 35.34], [0.79, 5.98, 34.66], [-0.11, 2.34, 34.66], [-3.7, 2.73, 33.98], [0.84, 7.01, 33.42], [-0.16, 1.31, 33.42], [-1.68, 1.3, 32.87], [-3.25, 4.61, 32.2], [-0.15, 6.62, 32.22], [0.11, 4.1, 31.65], [-3.24, 5.56, 30.9], [-0.24, 5.55, 31.03], [-1.71, 5.66, 30.39], [0.83, 5.81, 29.86], [-0.15, 2.44, 29.68], [0.28, 8.15, 28.91], [0.82, 6.67, 28.49], [-0.16, 1.29, 28.57], [2.38, 6.78, 28.06], [-0.02, 6.04, 27.31], [0.67, 1.28, 46.92], [-3.64, 6.91, 46.46], [-3.22, 5.33, 46.0], [-4.2, 8.0, 45.5], [-5.66, 8.52, 45.48], [-3.24, 8.78, 44.53], [-4.0, 5.36, 44.52], [-7.82, 5.61, 43.9], [-3.22, 9.93, 43.33], [-0.16, 1.39, 43.37], [-5.72, 4.3, 42.86], [0.78, 1.68, 42.08], [-4.14, 9.46, 42.1], [-3.7, 7.01, 41.41], [0.84, 2.73, 40.85], [-4.2, 8.43, 40.85], [-5.71, 8.44, 40.29], [-3.24, 8.83, 39.61], [-4.14, 5.19, 39.61], [-7.73, 5.58, 38.93], [-3.19, 9.86, 38.38], [-4.2, 4.16, 38.38], [-5.71, 4.16, 37.82], [0.79, 1.7, 37.14], [-4.14, 9.46, 37.14], [-3.7, 7.01, 36.45], [0.84, 2.73, 35.9], [-4.2, 8.43, 35.9], [-5.71, 8.44, 35.34], [-3.24, 8.83, 34.66], [-4.14, 5.19, 34.66], [-7.73, 5.58, 33.98], [-3.19, 9.86, 33.42], [-4.2, 4.16, 33.42], [-5.7, 4.16, 32.88], [0.77, 1.67, 32.16], [-4.1, 9.43, 32.16], [-3.87, 6.99, 31.29], [0.75, 2.78, 30.99], [-4.28, 8.49, 30.86], [-5.82, 8.62, 30.43], [-3.43, 8.89, 29.56], [-4.09, 4.93, 29.69], [-7.4, 5.73, 29.15], [-3.21, 9.98, 28.38], [-4.24, 3.9, 28.48], [-1.68, 9.71, 27.88], [-4.12, 10.09, 27.08]], "relaxed_positions_A": [[-4.03, 6.42, 6.84], [-4.03, 5.71, 8.53], [-2.01, 5.47, 8.56], [-4.03, 9.79, 9.76], [-4.03, 7.08, 9.93], [-4.03, 8.56, 11.32], [-2.01, 8.55, 11.35], [-4.03, 7.13, 12.74], [-4.03, 9.98, 12.74], [-4.03, 5.7, 14.16], [-2.02, 5.7, 14.16], [-4.03, 9.98, 15.59], [-4.03, 7.13, 15.59], [-4.03, 8.55, 17.01], [-2.02, 8.55, 17.01], [-4.03, 7.13, 18.44], [-4.03, 9.98, 18.44], [-4.03, 5.7, 19.86], [-2.02, 5.7, 19.86], [-4.03, 9.98, 21.29], [-4.03, 7.13, 21.29], [-4.03, 8.54, 22.68], [-2.01, 8.53, 22.69], [-4.08, 7.17, 24.14], [-4.02, 9.96, 24.09], [-4.03, 5.81, 25.58], [-2.02, 5.73, 25.29], [-4.09, 6.84, 27.12], [-0.0, 0.72, 6.84], [0.01, 0.01, 8.53], [-6.04, 5.47, 8.56], [-0.0, 4.08, 9.76], [0.0, 1.38, 9.93], [0.0, 2.85, 11.32], [-6.04, 8.55, 11.35], [0.0, 1.43, 12.74], [0.0, 4.28, 12.74], [0.0, 0.0, 14.16], [-6.05, 5.7, 14.16], [0.0, 4.28, 15.59], [0.0, 1.43, 15.59], [0.0, 2.85, 17.01], [2.02, 2.85, 17.01], [0.0, 1.43, 18.44], [0.0, 4.28, 18.44], [0.0, 0.0, 19.86], [-6.05, 5.7, 19.86], [0.0, 4.28, 21.29], [0.0, 1.43, 21.29], [0.0, 2.81, 22.72], [2.01, 2.87, 22.67], [0.04, 1.42, 24.16], [0.01, 4.09, 24.28], [-4.04, 11.28, 25.53], [-6.05, 5.64, 25.48], [0.54, 1.66, 27.16], [-0.0, 6.42, 6.84], [0.01, 5.71, 8.53], [2.02, 5.47, 8.56], [-4.03, 4.08, 9.76], [0.0, 7.08, 9.93], [-4.03, 2.85, 11.32], [-2.01, 2.85, 11.35], [0.0, 7.13, 12.74], [-4.03, 4.28, 12.74], [0.0, 5.7, 14.16], [2.02, 5.7, 14.16], [-4.03, 4.28, 15.59], [0.0, 7.13, 15.59], [-4.03, 2.85, 17.01], [-2.02, 2.85, 17.01], [0.0, 7.13, 18.44], [-4.03, 4.28, 18.44], [0.0, 5.7, 19.86], [2.02, 5.7, 19.86], [-4.03, 4.28, 21.29], [0.0, 7.13, 21.29], [-4.03, 2.9, 22.72], [-2.01, 2.87, 22.7], [0.02, 7.23, 24.19], [-4.06, 4.23, 24.2], [-0.01, 5.71, 25.43], [2.01, 5.73, 25.34], [-3.34, 4.3, 27.18], [-3.36, 4.13, 46.91], [0.39, 4.07, 46.45], [0.81, 2.48, 45.99], [-0.17, 5.16, 45.49], [-1.63, 5.68, 45.47], [0.8, 5.94, 44.52], [0.03, 2.51, 44.51], [-3.79, 2.77, 43.89], [0.81, 7.08, 43.32], [-4.19, 4.25, 43.36], [-1.69, 1.45, 42.85], [-3.25, 4.54, 42.07], [-0.1, 6.62, 42.09], [0.34, 4.16, 41.4], [-3.19, 5.58, 40.84], [-0.16, 5.59, 40.84], [-1.68, 5.59, 40.28], [0.79, 5.98, 39.6], [-0.11, 2.34, 39.6], [-3.69, 2.73, 38.92], [0.84, 7.01, 38.37], [-0.16, 1.31, 38.37], [-1.68, 1.31, 37.81], [-3.24, 4.56, 37.13], [-0.11, 6.62, 37.13], [0.34, 4.16, 36.44], [-3.19, 5.58, 35.89], [-0.16, 5.59, 35.89], [-1.68, 5.59, 35.33], [0.79, 5.98, 34.65], [-0.11, 2.34, 34.65], [-3.69, 2.73, 33.97], [0.84, 7.01, 33.41], [-0.16, 1.31, 33.41], [-1.68, 1.31, 32.86], [-3.24, 4.61, 32.19], [-0.15, 6.63, 32.22], [0.1, 4.1, 31.65], [-3.24, 5.56, 30.89], [-0.24, 5.55, 31.03], [-1.71, 5.67, 30.38], [0.84, 5.81, 29.86], [-0.15, 2.44, 29.67], [0.29, 8.15, 28.89], [0.83, 6.66, 28.49], [-0.15, 1.28, 28.57], [2.38, 6.77, 28.05], [-0.02, 6.02, 27.32], [0.67, 1.28, 46.91], [-3.64, 6.92, 46.45], [-3.22, 5.33, 45.99], [-4.2, 8.01, 45.49], [-5.66, 8.53, 45.47], [-3.23, 8.79, 44.52], [-4.0, 5.36, 44.51], [-7.82, 5.62, 43.89], [-3.22, 9.93, 43.32], [-0.16, 1.4, 43.36], [-5.72, 4.3, 42.85], [0.78, 1.69, 42.07], [-4.14, 9.47, 42.09], [-3.69, 7.01, 41.4], [0.84, 2.73, 40.84], [-4.19, 8.44, 40.84], [-5.71, 8.44, 40.28], [-3.24, 8.83, 39.6], [-4.14, 5.19, 39.6], [-7.73, 5.58, 38.92], [-3.19, 9.86, 38.37], [-4.19, 4.16, 38.37], [-5.71, 4.17, 37.81], [0.79, 1.7, 37.13], [-4.14, 9.47, 37.13], [-3.69, 7.01, 36.44], [0.84, 2.73, 35.89], [-4.19, 8.44, 35.89], [-5.71, 8.44, 35.33], [-3.24, 8.83, 34.65], [-4.14, 5.19, 34.65], [-7.73, 5.58, 33.97], [-3.19, 9.86, 33.41], [-4.19, 4.16, 33.41], [-5.7, 4.17, 32.86], [0.77, 1.67, 32.15], [-4.1, 9.43, 32.15], [-3.88, 6.98, 31.28], [0.75, 2.78, 30.98], [-4.28, 8.49, 30.86], [-5.82, 8.63, 30.42], [-3.43, 8.89, 29.56], [-4.08, 4.93, 29.67], [-7.39, 5.73, 29.15], [-3.2, 9.98, 28.38], [-4.24, 3.9, 28.47], [-1.68, 9.7, 27.88], [-4.12, 10.1, 27.08]], "largest_force_eV_per_A": 0.013}, "notes_on_the_results": {"warnings": ["ScF₃'s bare levels, and so the dipole, are those of its partly filled plane, and may be far from a real surface's. So may the line-up, where the crystals hardly bond.", "Alone, the slab of SiO₂ has states deep in its gap, as a face that isn't fully reconstructed does. Its bare levels, the dipole and the work may therefore be far from a real surface's, and so may the line-up where the crystals hardly bond.", "The joined cell has rearranged, moving an atom of F in ScF₃ by 3.0 Å, and another search could end elsewhere.", "Alone, the slab of SiO₂ has rearranged, moving an atom of O by 2.0 Å. Its bare levels are that slab's, and the work is measured against it.", "The joined cell is the search's own, and wasn't started again from the lower bare film, so it may not be the lowest. A lower one would have a higher work, and could have another line-up and dipole.", "The comparison with measurements had each search's own bare slabs and joined cell, so it doesn't test a work that is found this way."]}, "run_times": ["structure search with the learned potential PET-MAD and D3 (180 atoms): 603 s on 16 vCPUs (AMD EPYC).", "r²SCAN+rVV10 potentials and edges of a bulk crystal in our DFT code, 2 runs (4 to 6 atoms): 6 s each on 16 vCPUs (AMD EPYC).", "HSE06 band edges of a bulk crystal in our DFT code, 2 runs (4 to 6 atoms): 5 to 8 s each on 16 vCPUs (AMD EPYC).", "r²SCAN+rVV10 relaxation of a slab in our DFT code, 3 runs (84 to 180 atoms): 44 to 164 s each on 16 vCPUs (AMD EPYC, Intel Xeon).", "r²SCAN+rVV10 single point of a slab in our DFT code, 3 runs (84 to 180 atoms): 25 to 144 s each on 16 vCPUs (AMD EPYC, Intel Xeon).", "r²SCAN+rVV10 relaxation of the film that starts from the table's slab in our DFT code (96 atoms): 143 s on 16 vCPUs (Intel Xeon).", "r²SCAN+rVV10 single point of the film that starts from the table's slab in our DFT code (96 atoms): 50 s on 16 vCPUs (Intel Xeon).", "HSE06 band edges of ScF₃, at listed points and over the zone, in our DFT code (4 atoms): 10 s on 16 vCPUs (Intel Xeon).", "HSE06 band edges of SiO₂, at listed points and over the zone, in our DFT code (6 atoms): 9 s on 16 vCPUs (AMD EPYC)."]}